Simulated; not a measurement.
{"material": "Pm-3m VIr₃(100) on Pm-3m RbAu(100)", "family": "metals on semiconductors and insulators", "design": {"substrate": "RbAu", "film": "VIr3", "fit": 1}, "method": "One abrupt interface between two stoichiometric slabs in vacuum, at 0 K, with the film strained to the substrate. Indices are on the axes of each space group's standard setting. Each crystal was relaxed beforehand in r²SCAN+rVV10 in VASP. The learned potential PET-MAD ranked its faces and endings, and with D3 chose the arrangement, and but for magnetic metals and some other magnets set the film's thinning and inner displacements and each slab's far face, which DFT holds as they are. r²SCAN+rVV10 in our DFT code (PAW, 480 eV, dipole correction) relaxed up to 6 Å on each side of the interface, and the same atoms of each slab alone, for up to three pairs of endings. The values are those of the pair with the highest work of separation less the cost of its two cuts, which is the potential's less what the bare slabs gain in DFT. Band edges are those of the unstrained bulk crystals in HSE06, plus any spin–orbit shift from r²SCAN in VASP, lined up by the atoms' potentials in each slab's middle, and followed to the interface along any field there.", "check_against_measurements": {"summary": "The barriers were compared with published measurements on 249 pairs, whatever face was measured and with a pair's two barriers related by its measured gap, and were 0.45 eV off for electrons and 0.53 for holes (root mean square), with the largest misses on wide gaps. Their differences between two substrates under one metal beat predicting none, though for electrons only narrowly without the gaps of over 5 eV, but those between two metals on one substrate didn't: they were 0.44 eV off against 0.38, though 70% of those measured at 0.2 eV or more had the right sign. The works were compared with those of 62 pairs, mostly from liquid drops on ceramics or glass and then raised by 28% (the median by which the solid metals' calculated surface energies exceed their liquids' measured surface tensions), and were 0.76 J/m² too high on average, most of all on nitrides, SiC and diamond, and their differences were worse than predicting none (1.04 against 0.54 J/m²). The dipole is unchecked. Where two metals' barriers were calculated to differ by 0.65 eV or more, the measured difference was typically a third of that, so a ranking of metals is the calculation's, and may not hold in real contacts. The 25 electron barriers that were calculated at 0.6 eV or less, with 1.5 eV or more for holes, were 0.5 eV too low on average. About a fifth of the library was added after this comparison: most of its magnets, ordered alloys and semimetals, every crystal of over 24 atoms, and those with Pr, Nd or a noble gas. Eleven electron barriers with those metals, seven of them Cr's, were then 0.77 eV off, or 0.43 without Cr on BN, which was 2.2 eV too low. Three more were stopped unfinished.", "properties": {"electron barrier": {"bar": "missed, with an error in a change of substrate of 0.63 eV, against a bar of 0.40 and 1.31 for predicting no change", "least_change_taken_as_resolved": "0.65 eV"}, "hole barrier": {"bar": "missed, with an error in a change of substrate of 0.80 eV, against a bar of 0.40 and 1.71 for predicting no change", "least_change_taken_as_resolved": "0.8 eV"}}, "failed": {"a barrier's change between two metals on one substrate": "an error of 0.44 eV, against a bar of 0.40 and 0.38 for predicting no change", "work of separation": "an error in a change of 1.04 J/m², against a bar of 0.45 and 0.54 for predicting no change"}}, "known_limit": "Against measurements of liquid metals on crystals with a gap, this method's works of separation did worse than predicting no change. They are those of ideal, clean faces, and can be many times the measured ones, above all on diamond, SiC and nitrides.", "warnings": ["Nothing tests how far the two crystals would react in time, or whether this interface could be grown. Other faces, endings or oxygen contents can give very different values."], "caution": "Some of these results are doubtful; see the notes after them.", "substrate": {"formula": "RbAu", "space_group": "Pm-3m", "lattice_lengths_A": [4.047, 4.047, 4.047], "face": "(100)", "cells_in_the_ending": 2, "outer_planes_before_relaxing": "Au, Rb₂ at 2.0 Å", "on_the_relaxed_bare_face": "each element's outermost atom lies at a depth of 0.0 Å for Au and 1.6 Å for Rb", "hse06_gap_eV": 0.18, "r2scan_rvv10_gap_without_spin_orbit_coupling_eV": 0.38, "spin_orbit_coupling_included": true, "bare_ionisation_energy_eV": 4.49, "bare_electron_affinity_eV": 4.31}, "film": {"formula": "VIr3", "space_group": "Pm-3m", "lattice_lengths_A": [3.8, 3.8, 3.8], "face": "(100)", "cells_in_the_ending": 1, "outer_planes_before_relaxing": "VIr, Ir₂ at 1.9 Å", "on_the_relaxed_bare_face": "each element's outermost atom lies at a depth of 0.0 Å for V and 0.1 Å for Ir", "note": "The lattice lengths are the unstrained crystal's, and the bare levels the strained film's.", "bare_work_function_eV": 5.31}, "fit": "5 cells of VIr₃(100) on 4 of RbAu(100), with [02-1] along [001], in 65.5 Å² and 128 atoms; the film is strained by −4.8% and −4.8% in the plane and +3.4% along its normal", "values": {"electron_barrier_eV": -0.22, "hole_barrier_eV": 0.4, "work_of_separation_J_per_m2": 1.72, "shortest_distance_across_A": 2.74, "interface_dipole_eV": 1.21}, "standard_errors": {"work_of_separation_J_per_m2": 0.05, "electron_barrier_eV": 0.23, "hole_barrier_eV": 0.23, "interface_dipole_eV": 0.24, "shortest_distance_across_A": 0.02}, "definitions": {"electron_barrier_eV": "The substrate's conduction edge less the Fermi level.", "hole_barrier_eV": "The Fermi level less the substrate's valence edge.", "work_of_separation_J_per_m2": "The energy to part the interface into two relaxed slabs, with the film still strained.", "shortest_distance_across_A": "The shortest distance between an atom of the substrate and one of the film.", "interface_dipole_eV": "How far joining raises the film's levels against the substrate's, from where a common vacuum level puts them.", "standard_errors": "Rough allowances for tied endings, a field in a slab, charge in r²SCAN's bands or a semimetal's gap on the k-mesh. They aren't statistical, and leave out the method's own error."}, "search": ["the learned potential PET-MAD, with D3's dispersion, relaxed 32 placings of 4 pairs of endings, and has a work of separation of 1.88 J/m² for this one", "RbAu(100) is made neutral by a partly filled outer plane, and ends, before relaxing and in 2 cells of its face, in Au, Rb₂ at 2.0 Å", "VIr₃ ends, before relaxing and in one cell of its face, in VIr, Ir₂ at 1.9 Å"], "other_endings": ["in the same DFT with VIr₃ ending in Ir₂, VIr at 1.9 Å, which ranks 0.05 J/m² behind: electron barrier −0.04 eV, hole barrier 0.22 eV, dipole +0.99 eV and work of separation 1.63 J/m², with a bare work function of 5.26 eV for VIr₃ and Ir–Au nearest across (its joined cell's furthest atom, of Au, moved 1.05 Å; less sure, for charge in r²SCAN's own bands and a negative barrier)", "in the same DFT with RbAu ending in Rb, Au₂ at 2.0 Å, which ranks 1.10 J/m² behind: electron barrier 0.24 eV, hole barrier −0.06 eV, dipole +4.05 eV and work of separation 0.61 J/m², with a bare ionisation energy of 1.20 eV for RbAu and V–Rb nearest across (its joined cell's furthest atom, of Au, moved 0.91 Å; less sure, for a negative barrier)", "another pair of endings ties with the first, in this ranking or in the potential's alone, so its values could have come first"], "bonding": "shortest distance across 2.74 Å (Ir–Au, the film's atom first); contacts within 1.17 times their covalent radii and 0.7 Å of both atoms' shortest: Ir–Au 6.1 per nm² at 2.74–2.75 Å, V–Au 6.1 per nm² at 2.75–2.77 Å, Ir–Rb 1.5 per nm² at 4.21 Å", "structure": {"cell_A": [[0.0, 8.093, 0.0], [-8.093, 0.0, 0.0], [0.0, 0.0, 51.84]], "symbols": "Au Rb Rb Au Au Rb Rb Au Au Rb Rb Au Au Rb Rb Au Au Rb Rb Au Au Rb Rb Au Au Rb Rb Au Au Rb Rb Au Au Rb Rb Au Au Rb Rb Au Au Rb Rb Au Au Rb Rb Au Ir Ir V Ir Ir Ir V Ir Ir Ir V Ir Ir Ir V Ir Ir Ir V Ir Ir Ir V Ir Ir Ir V Ir Ir Ir V Ir Ir Ir V Ir Ir Ir V Ir Ir Ir V Ir Ir Ir V Ir Ir Ir V Ir Ir Ir V Ir Ir Ir V Ir Ir Ir V Ir Ir Ir V Ir Ir Ir V Ir Ir Ir V Ir Ir Ir V Ir", "substrate_atoms": 48, "positions_from_the_learned_potential_A": [[-6.07, 2.02, 6.63], [-0.0, 8.09, 8.29], [-8.09, 4.05, 8.29], [-6.08, 2.02, 10.36], [-2.03, 2.03, 10.28], [0.0, 0.0, 12.31], [-0.0, 4.05, 12.31], [-6.07, 2.02, 14.33], [-2.02, 2.02, 14.33], [0.0, 0.0, 16.36], [-0.0, 4.05, 16.36], [-6.07, 2.02, 18.38], [-2.02, 2.02, 18.38], [0.0, 0.0, 20.4], [-0.0, 4.05, 20.4], [-6.07, 2.02, 22.43], [-2.02, 2.02, 22.43], [0.0, 0.0, 24.45], [-0.0, 4.05, 24.45], [-6.17, 2.01, 26.36], [-1.87, 2.04, 26.69], [-8.09, 7.93, 28.26], [-8.04, 4.17, 28.27], [-1.81, 2.06, 29.6], [-2.03, 6.07, 6.63], [-4.05, 4.04, 8.29], [-4.04, 0.0, 8.29], [-2.03, 6.07, 10.36], [-6.07, 6.07, 10.28], [-4.05, 4.05, 12.31], [-4.05, 0.0, 12.31], [-2.02, 6.07, 14.33], [-6.07, 6.07, 14.33], [-4.05, 4.05, 16.36], [-4.05, 0.0, 16.36], [-2.02, 6.07, 18.38], [-6.07, 6.07, 18.38], [-4.05, 4.05, 20.4], [-4.05, 0.0, 20.4], [-2.02, 6.07, 22.43], [-6.07, 6.07, 22.43], [-4.05, 4.05, 24.45], [-4.05, 0.0, 24.45], [-2.12, 6.06, 26.39], [-5.9, 6.09, 26.69], [-4.06, 3.9, 28.27], [-4.04, 0.2, 28.27], [-5.84, 6.11, 29.6], [-6.65, 3.69, 45.21], [-7.46, 1.26, 45.21], [-0.17, 2.88, 43.33], [-5.84, 2.08, 43.33], [-6.65, 3.7, 41.37], [-7.46, 1.27, 41.37], [-0.17, 2.88, 39.42], [-5.84, 2.08, 39.42], [-6.65, 3.69, 37.45], [-7.46, 1.26, 37.45], [-0.17, 2.89, 35.54], [-5.84, 2.07, 35.49], [-6.65, 3.7, 33.53], [-7.46, 1.26, 33.53], [-0.13, 2.87, 31.62], [-5.83, 2.08, 31.58], [-3.41, 5.31, 45.21], [-4.22, 2.88, 45.21], [-5.03, 4.5, 43.33], [-2.6, 3.69, 43.33], [-3.41, 5.31, 41.37], [-4.22, 2.88, 41.37], [-5.03, 4.5, 39.42], [-2.6, 3.69, 39.42], [-3.41, 5.31, 37.45], [-4.22, 2.88, 37.45], [-5.02, 4.51, 35.54], [-2.6, 3.68, 35.49], [-3.41, 5.31, 33.55], [-4.21, 2.88, 33.53], [-5.04, 4.46, 31.63], [-2.62, 3.76, 31.55], [-5.03, 0.46, 45.21], [-5.84, 6.12, 45.21], [-6.65, 7.74, 43.33], [-4.22, 6.93, 43.33], [-5.03, 0.46, 41.37], [-5.84, 6.12, 41.37], [-6.65, 7.74, 39.42], [-4.22, 6.93, 39.42], [-5.03, 0.46, 37.45], [-5.84, 6.12, 37.45], [-6.65, 7.74, 35.54], [-4.23, 6.93, 35.49], [-5.03, 0.45, 33.53], [-5.84, 6.12, 33.49], [-6.63, 7.78, 31.62], [-4.16, 6.95, 31.56], [-1.79, 2.07, 45.21], [-2.6, 7.74, 45.21], [-3.41, 1.26, 43.33], [-0.98, 0.46, 43.33], [-1.79, 2.08, 41.37], [-2.6, 7.74, 41.37], [-3.41, 1.27, 39.42], [-0.98, 0.46, 39.42], [-1.79, 2.08, 37.45], [-2.6, 7.74, 37.45], [-3.41, 1.26, 35.54], [-0.99, 0.46, 35.49], [-1.79, 2.08, 33.48], [-2.6, 7.74, 33.55], [-3.45, 1.27, 31.63], [-0.96, 0.38, 31.56], [-0.17, 6.93, 45.21], [-0.98, 4.5, 45.21], [-1.79, 6.12, 43.33], [-7.46, 5.31, 43.33], [-0.17, 6.93, 41.37], [-0.98, 4.5, 41.37], [-1.79, 6.12, 39.42], [-7.46, 5.31, 39.42], [-0.17, 6.93, 37.45], [-0.98, 4.5, 37.45], [-1.79, 6.12, 35.53], [-7.45, 5.31, 35.49], [-0.17, 6.93, 33.55], [-0.98, 4.5, 33.54], [-1.8, 6.12, 31.61], [-7.53, 5.3, 31.55]], "relaxed_positions_A": [[-6.07, 2.02, 6.63], [-0.0, 8.09, 8.29], [-8.09, 4.05, 8.29], [-6.08, 2.02, 10.36], [-2.03, 2.03, 10.28], [0.0, 0.0, 12.31], [0.0, 4.05, 12.31], [-6.07, 2.02, 14.33], [-2.02, 2.02, 14.33], [0.0, 0.0, 16.36], [0.0, 4.05, 16.36], [-6.07, 2.02, 18.38], [-2.02, 2.02, 18.38], [0.0, 0.0, 20.4], [0.0, 4.05, 20.4], [-6.07, 2.02, 22.43], [-2.02, 2.02, 22.43], [0.0, 0.0, 24.45], [0.0, 4.05, 24.45], [-6.16, 2.01, 26.32], [-1.85, 2.04, 26.66], [-8.07, 7.93, 28.27], [-8.04, 4.17, 28.27], [-1.81, 2.06, 29.61], [-2.03, 6.07, 6.63], [-4.05, 4.04, 8.29], [-4.04, 0.0, 8.29], [-2.03, 6.07, 10.36], [-6.07, 6.07, 10.28], [-4.05, 4.05, 12.31], [-4.05, 0.0, 12.31], [-2.02, 6.07, 14.33], [-6.07, 6.07, 14.33], [-4.05, 4.05, 16.36], [-4.05, 0.0, 16.36], [-2.02, 6.07, 18.38], [-6.07, 6.07, 18.38], [-4.05, 4.05, 20.4], [-4.05, 0.0, 20.4], [-2.02, 6.07, 22.43], [-6.07, 6.07, 22.43], [-4.05, 4.05, 24.45], [-4.05, 0.0, 24.45], [-2.12, 6.06, 26.35], [-5.88, 6.1, 26.66], [-4.06, 3.91, 28.28], [-4.02, 0.2, 28.28], [-5.84, 6.1, 29.61], [-6.65, 3.69, 45.3], [-7.46, 1.26, 45.3], [-0.18, 2.88, 43.43], [-5.84, 2.07, 43.43], [-6.65, 3.69, 41.46], [-7.46, 1.26, 41.46], [-0.18, 2.88, 39.51], [-5.84, 2.07, 39.51], [-6.65, 3.69, 37.55], [-7.46, 1.26, 37.55], [-0.18, 2.89, 35.61], [-5.84, 2.07, 35.56], [-6.66, 3.69, 33.58], [-7.46, 1.26, 33.58], [-0.15, 2.87, 31.68], [-5.84, 2.07, 31.62], [-3.41, 5.31, 45.3], [-4.22, 2.88, 45.3], [-5.03, 4.5, 43.43], [-2.6, 3.69, 43.43], [-3.41, 5.31, 41.46], [-4.22, 2.88, 41.46], [-5.03, 4.5, 39.51], [-2.6, 3.69, 39.51], [-3.41, 5.31, 37.55], [-4.22, 2.88, 37.55], [-5.03, 4.5, 35.61], [-2.61, 3.68, 35.56], [-3.41, 5.31, 33.59], [-4.22, 2.88, 33.58], [-5.04, 4.48, 31.69], [-2.62, 3.74, 31.62], [-5.03, 0.45, 45.3], [-5.84, 6.12, 45.3], [-6.65, 7.74, 43.43], [-4.22, 6.93, 43.43], [-5.03, 0.45, 41.46], [-5.84, 6.12, 41.46], [-6.65, 7.74, 39.51], [-4.22, 6.93, 39.51], [-5.03, 0.45, 37.55], [-5.84, 6.12, 37.55], [-6.66, 7.73, 35.61], [-4.23, 6.93, 35.56], [-5.03, 0.45, 33.58], [-5.84, 6.12, 33.56], [-6.64, 7.76, 31.68], [-4.17, 6.95, 31.62], [-1.79, 2.07, 45.3], [-2.6, 7.73, 45.3], [-3.41, 1.26, 43.43], [-0.99, 0.45, 43.43], [-1.79, 2.07, 41.46], [-2.6, 7.74, 41.46], [-3.41, 1.26, 39.51], [-0.99, 0.45, 39.51], [-1.8, 2.07, 37.55], [-2.6, 7.74, 37.55], [-3.41, 1.26, 35.61], [-0.98, 0.46, 35.56], [-1.8, 2.07, 33.56], [-2.61, 7.74, 33.6], [-3.43, 1.27, 31.68], [-0.97, 0.4, 31.63], [-0.18, 6.93, 45.3], [-0.98, 4.5, 45.3], [-1.79, 6.12, 43.43], [-7.46, 5.31, 43.43], [-0.18, 6.93, 41.46], [-0.98, 4.5, 41.46], [-1.79, 6.12, 39.51], [-7.46, 5.31, 39.51], [-0.18, 6.93, 37.55], [-0.99, 4.5, 37.55], [-1.79, 6.12, 35.61], [-7.45, 5.31, 35.56], [-0.18, 6.93, 33.6], [-0.98, 4.5, 33.59], [-1.8, 6.12, 31.66], [-7.52, 5.29, 31.62]], "largest_force_eV_per_A": 0.024}, "notes_on_the_results": {"warnings": ["RbAu's bare levels, and so the dipole, are those of its partly filled plane, and may be far from a real surface's. So may the line-up, where the crystals hardly bond.", "The Fermi level has reached r²SCAN's own conduction band, whose carriers hold it back, so the barriers are less sure. The edges are read just behind the relaxed atoms.", "A negative barrier's size isn't reliable, since the edges were corrected after the charge had settled, and the k-mesh misses the band's extremum. It means that there is little or no barrier, and that the other is about the gap."]}, "run_times": ["structure search with the learned potential PET-MAD and D3 (128 atoms): 324 s on 16 vCPUs (AMD EPYC).", "r²SCAN+rVV10 potentials and edges of a bulk crystal in our DFT code (2 atoms): 3 s on 16 vCPUs (AMD EPYC).", "HSE06 band edges of a bulk crystal in our DFT code (2 atoms): 4 s on 16 vCPUs (AMD EPYC).", "r²SCAN+rVV10 relaxation of a slab in our DFT code, 7 runs (48 to 128 atoms): 52 to 1,309 s each on 16 vCPUs (Intel Xeon).", "r²SCAN+rVV10 single point of a slab in our DFT code, 3 runs (128 atoms): 207 to 248 s each on 60 vCPUs (AMD EPYC, Intel Xeon).", "r²SCAN+rVV10 single point of a slab in our DFT code, 4 runs (48 to 80 atoms): 44 to 146 s each on 16 vCPUs (AMD EPYC, Intel Xeon)."]}